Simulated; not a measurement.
{"formula": "LaAlBi2", "space_group": "P6/mmm", "property": "plasma frequency and Fermi velocity", "method": {"name": "r²SCAN+rVV10", "program": "The DFT code and BoltzTraP2 26.3.1", "known_error": "In our tests on 28 metals, its plasma frequencies missed the measured ones by 13% in the median and were mostly too high, most of all in the magnets Fe and FeSn, at 1.7 and 2.6 times the measured."}, "notes": ["BoltzTraP2 interpolated the bands from 3225 irreducible k-points. The sums over the Fermi surface are at 300 K, without spin–orbit coupling. The plasma frequency is Drude's, unscreened. All electrons are taken to have one mean free path λ, which isn't calculated. Correlations that make electrons heavier are left out."], "structure": {"cell": {"a": 13.76, "c": 4.336}, "sites": [["La", "6l", 0.2266, 0.4532, 0], ["Al", "6j", 0.185, 0, 0], ["Bi", "1b", 0, 0, 0.5], ["Bi", "2d", "1/3", "2/3", 0.5], ["Bi", "3f", 0.5, 0, 0], ["Bi", "6k", 0.3258, 0, 0.5]], "relaxed_in": "r²SCAN+rVV10", "starting_structure": "a guess, made by putting other elements into another crystal's structure, and relaxing or resizing it with learned potentials"}, "values": {"plasma_frequency_eV": 2.94, "rms_fermi_velocity_1e5_m_per_s": 6.2, "resistivity_times_mean_free_path_1e-16_ohm_m2": 39.2, "lowest_plasma_frequency_eV": 1.95, "highest_plasma_frequency_eV": 4.29, "resistivity_times_mean_free_path_along_best_axis_1e-16_ohm_m2": 20.1, "resistivity_times_mean_free_path_along_worst_axis_1e-16_ohm_m2": 74.3}, "ground_state": {"method": "r²SCAN+rVV10", "program": "dft", "energy_above_hull_meV_per_atom": 42, "magnetic_order": "none"}, "notes_on_the_results": {"notes": ["The plasma frequency is 1.95 eV in the ab plane and 4.29 along c, with a root mean square of 2.94. On their own k-mesh, these sums have 0.26 states per eV and atom at the Fermi level.", "The resistivity times λ is 74.3 × 10⁻¹⁶ Ω m² in the ab plane and 20.1 along c, with a harmonic mean of 39.2."]}, "run_times": {"this_property": ["r²SCAN+rVV10 single point with band energies, 16 runs (24 atoms, 81 k-points): from 18 s (bands at 24 k-points) to 5.2 min (bands at 1,075 k-points) on 16 vCPUs, summing to 30 min.", "BoltzTraP2, band interpolation and Boltzmann transport, 6 runs (24 atoms): from 4 s (8 bands, 24 irreducible k-points) to 17 s (9 bands, 1,240 irreducible k-points) on 4 vCPUs (AMD EPYC), summing to 47 s.", "BoltzTraP2, band interpolation and Boltzmann transport (24 atoms, 9 bands, 3,225 irreducible k-points): 63 s on 32 vCPUs (Intel Xeon).", "Together these used 8.5 vCPU-hours."]}}